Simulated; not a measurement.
{"material": "amorphous Si₁₆As₁₃Se₇₁", "family": "chalcogenide glasses", "design": {"Ge": 0, "As": 13, "Sb": 0, "Si": 16, "Ga": 0, "chalcogens": {"Se": 100}}, "nominal_atomic_percent": {"Si": 16, "As": 13, "Se": 71.0}, "method": "One small cell of this glass, which a learned potential quenched from the melt. r²SCAN-D3 in the DFT code relaxed the atoms without spin, in a cell whose volume the potential had set, and HSE06 was run on the result. A gap lies between a cell's highest filled and lowest empty levels at Γ. The gap without tail states leaves about four orbitals per hundred atoms out of each band. The formation energy is from the elements' crystals, with no correction. The quench is many orders of magnitude faster than any real melt's, and the glass has no hydrogen or pores, so a deposited film may be denser or lighter. This composition may crystallise or unmix when it is really melted. In tests r²SCAN-D3 lowered the potential's resting cells by 20 to 75 meV/atom, so the potential's structures are approximate.", "check_against_measurements": "None of these values has been checked against measurements.", "atoms_in_the_cell": {"As": 10, "Se": 56, "Si": 13}, "shows_crystalline_order": false, "formation_energy_ev_per_atom": -0.206, "r2scan_gap_ev": 1.543, "r2scan_gap_without_tail_states_ev": 1.997, "hse06_gap_ev": 2.15, "hse06_gap_without_tail_states_ev": 2.624, "relaxation": {"converged": true, "steps": 13, "energy_change_ev": -1.411, "largest_force_left_ev_per_angstrom": 0.048}, "structure_from_the_learned_potential": {"cubic_cell_side_angstrom": 13.631, "positions_angstrom": {"As": [[1.23, 7.408, 6.604], [1.025, 0.306, 3.633], [3.699, 7.998, 4.13], [1.721, 0.626, 0.474], [4.815, 6.724, 8.445], [0.613, 6.202, 3.354], [10.072, 7.869, 1.32], [12.128, 0.936, 5.633], [9.01, 12.908, 5.662], [13.233, 5.028, 11.922]], "Se": [[0.372, 9.408, 11.32], [9.543, 0.44, 11.426], [10.89, 5.445, 9.822], [3.026, 11.952, 11.816], [0.997, 10.777, 1.227], [6.027, 12.824, 2.792], [12.757, 4.275, 6.87], [3.359, 8.455, 9.316], [0.743, 0.159, 6.009], [9.424, 5.753, 7.964], [5.338, 11.489, 4.59], [11.309, 9.693, 0.312], [5.912, 4.778, 13.471], [3.289, 1.513, 7.916], [6.348, 6.845, 10.331], [8.164, 10.65, 5.866], [2.991, 5.775, 3.485], [10.097, 9.586, 6.74], [13.377, 2.629, 11.646], [4.504, 12.359, 1.035], [6.775, 1.076, 13.454], [0.547, 8.344, 4.467], [8.704, 9.422, 2.6], [9.567, 3.376, 5.04], [9.528, 13.163, 8.003], [2.985, 11.386, 4.228], [9.855, 13.001, 1.463], [0.373, 7.111, 1.107], [4.207, 8.758, 1.871], [5.967, 7.346, 4.872], [12.81, 1.861, 3.49], [6.417, 3.555, 7.559], [8.027, 3.62, 10.641], [13.332, 2.027, 0.273], [8.588, 7.379, 13.071], [11.159, 4.307, 1.732], [12.935, 11.631, 8.352], [10.362, 10.311, 10.329], [2.687, 0.657, 11.9], [2.462, 9.357, 7.36], [12.901, 12.643, 12.03], [11.225, 12.457, 4.846], [7.827, 11.054, 12.964], [4.813, 3.994, 5.881], [9.678, 3.873, 13.54], [7.702, 5.543, 2.67], [10.75, 6.659, 4.617], [3.082, 2.411, 1.389], [6.157, 0.499, 9.783], [0.97, 5.401, 9.961], [2.913, 1.856, 3.657], [2.766, 3.596, 6.941], [4.191, 3.708, 10.613], [1.395, 5.374, 13.548], [12.789, 7.868, 7.752], [6.143, 8.213, 7.04]], "Si": [[5.098, 2.357, 9.011], [8.032, 5.395, 0.413], [8.506, 13.205, 13.265], [6.116, 4.751, 11.199], [0.987, 11.212, 12.585], [9.427, 10.807, 0.94], [3.16, 10.787, 2.016], [10.681, 4.996, 6.2], [7.509, 1.5, 11.323], [12.54, 10.971, 10.506], [10.688, 11.216, 8.258], [9.774, 4.975, 3.424], [12.802, 5.765, 8.633]]}}, "structure_relaxed_by_dft": {"cubic_cell_side_angstrom": 13.631, "positions_angstrom": {"As": [[1.062, 7.366, 6.593], [0.83, 0.966, 3.388], [3.996, 8.119, 4.206], [2.013, 0.499, 0.547], [4.964, 6.702, 8.318], [0.895, 6.198, 3.301], [10.077, 7.995, 1.435], [12.197, 0.917, 5.826], [9.051, 13.062, 5.714], [13.198, 4.89, 12.251]], "Se": [[0.458, 9.175, 11.259], [9.515, 0.488, 11.368], [10.638, 5.693, 9.946], [3.106, 11.771, 11.73], [1.093, 10.675, 1.158], [5.433, 13.363, 2.915], [12.564, 4.235, 7.13], [3.25, 8.177, 9.243], [0.856, 0.162, 5.66], [9.332, 5.994, 7.986], [5.12, 11.717, 4.503], [11.218, 9.779, 0.294], [5.89, 4.842, 13.473], [3.185, 1.505, 7.9], [6.183, 6.889, 10.412], [8.166, 10.85, 5.778], [3.245, 5.856, 3.836], [10.033, 9.676, 6.589], [13.566, 2.554, 11.849], [4.622, 12.252, 0.938], [6.738, 1.172, 13.358], [0.511, 8.308, 4.441], [8.61, 9.539, 2.588], [9.467, 3.376, 5.141], [9.562, 13.145, 8.066], [2.796, 11.423, 4.113], [9.74, 13.11, 1.447], [0.905, 7.205, 1.098], [4.47, 8.768, 1.92], [6.212, 7.408, 4.986], [12.525, 2.308, 3.88], [6.456, 3.489, 7.571], [7.896, 3.616, 10.539], [13.412, 1.606, 0.351], [8.795, 7.224, 13.127], [11.06, 4.584, 1.659], [12.98, 11.473, 8.254], [10.456, 10.193, 10.292], [2.728, 0.469, 11.875], [2.467, 9.18, 7.303], [12.994, 12.412, 11.962], [11.239, 12.559, 4.851], [7.799, 11.13, 12.918], [5.151, 3.195, 5.596], [9.53, 3.56, 0.178], [7.625, 5.462, 2.694], [10.76, 6.576, 4.644], [3.434, 2.311, 1.144], [6.069, 0.416, 9.743], [0.717, 5.342, 10.144], [2.59, 2.619, 3.362], [3.072, 3.486, 6.591], [4.124, 3.681, 10.574], [1.467, 5.169, 0.051], [12.71, 7.891, 7.872], [6.177, 8.389, 7.108]], "Si": [[5.035, 2.299, 8.968], [8.048, 5.305, 0.442], [8.446, 13.281, 13.216], [6.02, 4.758, 11.2], [1.071, 11.007, 12.5], [9.349, 10.909, 0.953], [3.267, 10.702, 1.977], [10.584, 5.011, 6.323], [7.467, 1.468, 11.218], [12.649, 10.761, 10.411], [10.699, 11.161, 8.226], [9.703, 4.941, 3.466], [12.585, 5.813, 8.8]]}}, "run_times": ["a learned potential's quench at 0.5 K/ps in LAMMPS, 4 melts to a run, 4 runs (400 atoms): 6,030 to 7,204 s each on 4 vCPUs (AMD EPYC).", "a learned potential's quench of 6 small cells in LAMMPS (80 atoms): 224 s on 4 vCPUs (AMD EPYC).", "r²SCAN-D3 relaxation, 6 runs (77 to 80 atoms): 104 to 556 s each on 16 vCPUs (AMD EPYC, Intel Xeon).", "r²SCAN-D3 single point, 6 runs (77 to 80 atoms): 7 to 31 s each on 16 vCPUs (AMD EPYC, Intel Xeon).", "HSE06 single point, 6 runs (77 to 80 atoms): 24 to 94 s each on 16 vCPUs (AMD EPYC, Intel Xeon)."]}